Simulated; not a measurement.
{"property": "nucleation of a metal on a surface: a small cluster, flat against heaped", "metal": "Mo", "atoms": 3, "substrate": "bare cubic TaN(100), distorted", "series": ["Mo clusters on bare cubic TaN(100), distorted, by the number of atoms", "Clusters of 3 atoms on bare cubic TaN(100), distorted, by the metal", "Clusters of 3 Mo atoms, by the substrate"], "slab": "The slab was cut from the bulk crystal, with 3 atomic layers. The lowest is held at the bulk's places. Its cell has 96 atoms. Real cubic TaN has vacancies. This perfect, thin slab distorts, which in r²SCAN+rVV10 lifts one top N in four and lowers the energy by about 0.17 eV for each top Ta. That pattern is this cell's, not a measured one, and another functional or an adsorbate can change it. ", "method": "Plane-wave PAW DFT, with a dipole correction, a 3×3 k-mesh and 0.15 eV of Gaussian smearing, from which the energies are extrapolated to none. PBEsol (cutoff 510 eV) chose the structures. r²SCAN+rVV10 (510 eV) and RPBE (510 eV) relaxed those again wherever they give a value, with no wider search. All are on r²SCAN+rVV10's lattice. In the DFT code each final energy had a search for lower electronic states with collinear spins, which doesn't try every magnetic order. There is no spin–orbit, zero-point or thermal term, and no vibrations were calculated. The free atom is in each method's lowest state, which needn't be the real atom's.", "search": "The learned potentials PET-MAD-S v1.6.0 and PET-OMat-S v1.0.0 (with D3) and a third one relaxed 370 random, grown and altered starts, and any that split or came within 4.3 Å of its periodic image was dropped. PBEsol at 450 eV on a 2×2 k-mesh shifted off Γ began to relax 12 of their low structures, and went on with 5, of which 2 had the full settings. A potential also chose some of the relaxations' steps, but every structure here ends on DFT's own forces (at most 0.06 eV/Å, or 0.08 in the other relaxed methods).", "definitions": "A cluster is heaped if an atom sits on top of others, or stands over 1.2 Å above one and clearly further from the slab, so an upright one counts. Any other is called flat, and can be tilted, puckered or even three-dimensional. Either may be a saddle. One under which a bond of the slab has parted counts apart, as reacted. Reactions, alloying and defects weren't searched for. But for their difference, the energies are of the lower of flat and heaped, and a positive binding is a gain.", "known_errors": "This method missed our own marks against measurements. In r²SCAN+rVV10, dimers' binding on metals had a median error of 47% (0.09 eV; always guessing the measured median gives 34%), too strong in 6 of 14, with the right sign in 10 of 11 changes over 0.1 eV. Lone atoms' binding, nearly all on metals, had a median error of 26% (0.53 eV; always guessing the measured median gives 15%), too strong in 21 of 26, with the right sign in 48 of 62 changes over 0.1 eV. Whether the flat cluster of six is the lower gave the observed wetting in 50 of 59 pairs, and wrongly said 'wets' in 9 and 'does not wet' in 0, while guessing that metals alone are wetted gets 50. No nitride, silica or passivated face was among these. A search of twice the effort from another seed, on 25 random pairs of this sort, ended over 0.1 eV lower for 8 of 129 structures and as much higher for 1 (by at most 1.2 eV, or 11% of that one's binding against free atoms). It found 6 forms that the first hadn't, and missed 3. With a denser mesh (and a metal one layer thicker) or a wider sheet, the binding per atom of 12 clusters of four against free atoms moved by at most 0.09 eV (2%). Heaped less flat moved by at most 0.11 eV (10% of its mean size), but for one case whose new search missed the lowest heap, by 2.0 eV.", "doubts": ["Some of these results are doubtful; see the notes after them."], "energies_eV": {"binding per atom, against lone adatoms": {"PBEsol": 1.17, "r²SCAN+rVV10": 1.03, "RPBE": 1.01}, "binding of the last atom, against a lone adatom": {"PBEsol": 1.71, "r²SCAN+rVV10": 1.64, "RPBE": 1.54}, "energy per atom over the bulk metal": {"PBEsol": 2.06, "r²SCAN+rVV10": 2.12, "RPBE": 2.04}, "binding per atom, against free atoms": {"PBEsol": 5.06, "r²SCAN+rVV10": 3.86, "RPBE": 3.61}}, "agreement_on_the_sign": {"binding per atom, against lone adatoms": "all 3 methods agree"}, "forms_not_found": {"heaped": "The potentials' search gave no heaped structure, so DFT tried none."}, "reacted_over_the_lowest_intact_in_PBEsol_eV": -0.25, "structures_in_PBEsol": {"surface_cell_ang": [[12.41, 0.0], [0.0, 12.41]], "flat": {"shape": "planar", "raised_atoms": 0, "distances_between_neighbours_ang": [2.37, 2.4], "each_atom's_nearest_in_the_slab_ang": ["N 2.02", "N 2.01", "N 1.97"], "heights_over_the_clean_slab's_highest_atom_but_H_ang": [1.58, 1.59, 1.52], "largest_move_of_a_slab_atom_but_H_ang": 0.37, "bader_charge_e": 0.24, "atoms'_Hirshfeld_moments_muB": [0.0, 0.0, 0.0], "moment_of_the_cell_muB": 0.0, "work_function_eV": 3.54, "binding_within_the_cluster_lifted_off_and_frozen_eV": 5.9, "binding_of_that_frozen_cluster_to_the_slab_eV": 9.28, "distance_to_its_periodic_image_ang": 10.0, "atoms_from_its_middle_ang": ["Mo -1.62 0.89 0.02", "Mo 0.84 -1.63 0.02", "Mo 0.78 0.74 -0.04"], "nearest_slab_atoms_ang": ["N 1.00 0.98 -1.98", "N 0.96 -2.14 -1.92", "N -2.15 0.94 -1.93", "Ta -0.80 -0.80 -1.85", "Ta -0.67 2.66 -1.78", "Ta 2.70 -0.66 -1.83", "Ta 2.63 2.60 -1.93", "Ta -3.65 2.58 -1.91", "Ta -0.67 -3.77 -1.94", "Ta -3.73 -0.67 -1.96", "Ta 2.61 -3.64 -1.90"]}, "reacted": {"shape": "planar", "distances_between_neighbours_ang": [2.35, 2.4, 3.17], "each_atom's_nearest_in_the_slab_ang": ["N 1.94", "N 2.03", "N 2.00"], "heights_over_the_clean_slab's_highest_atom_but_H_ang": [1.77, 1.6, 1.59], "slab_bonds_parted": {"N–Ta": 2}, "largest_move_of_a_slab_atom_but_H_ang": 1.22, "bader_charge_e": 0.35, "atoms'_Hirshfeld_moments_muB": [0.0, 0.0, 0.0], "moment_of_the_cell_muB": 0.0, "work_function_eV": 3.6, "distance_to_its_periodic_image_ang": 10.0, "atoms_from_its_middle_ang": ["Mo 0.61 -1.59 0.12", "Mo -1.48 0.80 -0.05", "Mo 0.87 0.79 -0.06"], "nearest_slab_atoms_ang": ["N 1.71 -2.94 -0.73", "N 1.21 0.78 -2.03", "N -1.99 0.79 -2.02", "Ta -0.55 -0.86 -2.02", "Ta -0.46 2.49 -1.88", "Ta 2.47 -1.10 -1.78", "Ta -0.10 -3.77 -1.90", "Ta 2.84 2.34 -2.03", "Ta -3.55 2.38 -1.98", "Ta -3.62 -0.88 -2.02"]}}, "lone_adatom": {"binding_against_the_free_atom_eV": {"PBEsol": 3.9, "r²SCAN+rVV10": 2.83, "RPBE": 2.61}, "in_PBEsol": {"each_atom's_nearest_in_the_slab_ang": ["N 1.95"], "heights_over_the_clean_slab's_highest_atom_but_H_ang": [1.45], "largest_move_of_a_slab_atom_but_H_ang": 0.28, "bader_charge_e": -0.07, "atoms'_Hirshfeld_moments_muB": [0.0], "moment_of_the_cell_muB": 0.0, "work_function_eV": 3.32}}, "free_atom's_unpaired_electrons": {"PBEsol": 6.0, "r²SCAN+rVV10": 6.0, "RPBE": 6.0}, "bulk_metal_cohesive_energy_eV": {"PBEsol": 7.12, "r²SCAN+rVV10": 5.99, "RPBE": 5.65}, "clean_slab_in_PBEsol": {"work_function_eV": 3.39}, "other_runs": "Those of the lone adatom, the clean slab and the other references are in this pair's record of two atoms, and each smaller cluster's in its own.", "notes_on_the_results": {"doubts": ["With 1, 2 and 3 Mo a reacted structure lies lower in PBEsol, so the intact ones that the energies use are only metastable.", "The program questioned the state or energy of the flat cluster of 2 in r²SCAN+rVV10 (unconfirmed_state).", "The clean slab is magnetic in r²SCAN+rVV10, which may be an artefact, and the energies there include whatever of that magnetism the metal quenches."]}, "run_times": ["relaxations with a learned potential, and not DFT, 3 runs (99 atoms): 1 to 31 s each on one shared H100.", "search for a cluster's structures on the learned potential PET-MAD-S v1.6.0 (99 atoms): 639 s on 8 vCPUs (AMD EPYC).", "search for a cluster's structures on the learned potential PET-OMat-S v1.0.0 (99 atoms): 426 s on 8 vCPUs (AMD EPYC).", "PBEsol points of a first look at a cluster, in the DFT code, 6 runs (99 atoms): 261 to 394 s each on 16 vCPUs (AMD EPYC).", "PBEsol points of a first look at a cluster (first steps chosen on PET-MAD-S v1.6.0, corrected to them), in the DFT code, 3 runs (99 atoms): 231 to 435 s each on 16 vCPUs (AMD EPYC).", "PBEsol points of a first look at a cluster (first steps chosen on PET-OMat-S v1.0.0, corrected to them), in the DFT code, 3 runs (99 atoms): 249 to 353 s each on 16 vCPUs (AMD EPYC).", "PBEsol points that relax a cluster (first steps chosen on PET-MAD-S v1.6.0, corrected to them), in the DFT code, 2 runs (99 atoms): 598 to 1,176 s each on 8 vCPUs (AMD EPYC).", "PBEsol points that relax a cluster, in the DFT code, 2 runs (99 atoms): 249 to 493 s each on 8 vCPUs (AMD EPYC).", "PBEsol points that relax a cluster (first steps chosen on PET-OMat-S v1.0.0, corrected to them), in the DFT code (99 atoms): 280 s on 8 vCPUs (AMD EPYC).", "PBEsol points that relax a cluster, with the search for lower states (first steps chosen on PET-OMat-S v1.0.0, corrected to them), in the DFT code (99 atoms): 731 s on 32 vCPUs (Intel Xeon).", "PBEsol points that relax a cluster, with the search for lower states, in the DFT code (99 atoms): 779 s on 32 vCPUs (AMD EPYC).", "r²SCAN+rVV10 points that relax a cluster, with the search for lower states (first steps chosen on PET-OMat-S v1.0.0, corrected to them), in the DFT code (99 atoms): 5,431 s on 32 vCPUs (AMD EPYC).", "RPBE points that relax a cluster, with the search for lower states (first steps chosen on PET-OMat-S v1.0.0, corrected to them), in the DFT code (99 atoms): 1,187 s on 32 vCPUs (AMD EPYC).", "PBEsol single points of a cluster lifted off its slab, with the search for lower states, in the DFT code (3 atoms): 43 s on 8 vCPUs (AMD EPYC)."]}